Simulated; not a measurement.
{"material": "amorphous Si₇₀Y₂₅Sr₅ oxide", "family": "silicate, aluminate and oxynitride glasses", "design": {"Al": 0, "Mg": 0, "Sr": 5, "La": 0, "Y": 25, "Sc": 0, "Ta": 0, "Ti": 0, "nitrogen": 0}, "nominal_atomic_percent": {"Si": 24.78, "Y": 8.85, "Sr": 1.77, "O": 64.6}, "method": "One small cell of this glass, which a learned potential quenched from the melt. r²SCAN in the DFT code relaxed the atoms without spin, in a cell whose volume the potential had set, and HSE06 was run on the result. A gap lies between a cell's highest filled and lowest empty levels at Γ, so tail and defect states count. The formation energy is from the elements' crystals and O₂ and N₂ molecules, with no correction. The quench is many orders of magnitude faster than any real melt's, and the glass has no hydrogen or pores, so a deposited film may be denser or lighter. This composition may crystallise or unmix when it is really melted.", "check_against_measurements": "None of these values has been checked against measurements.", "atoms_in_the_cell": {"O": 51, "Si": 20, "Sr": 2, "Y": 6}, "shows_crystalline_order": false, "formation_energy_ev_per_atom": -3.151, "r2scan_gap_ev": 4.801, "hse06_gap_ev": 5.893, "relaxation": {"converged": true, "steps": 8, "energy_change_ev": -0.124, "largest_force_left_ev_per_angstrom": 0.048}, "structure_from_the_learned_potential": {"cubic_cell_side_angstrom": 10.421, "positions_angstrom": {"O": [[8.326, 3.553, 10.238], [1.49, 0.604, 8.727], [5.836, 1.119, 5.478], [8.511, 8.282, 10.123], [1.83, 6.882, 5.523], [1.546, 0.711, 2.313], [8.414, 8.116, 2.385], [9.749, 10.403, 0.856], [5.586, 6.082, 3.245], [5.367, 3.595, 3.455], [1.305, 3.044, 8.222], [5.708, 9.597, 0.906], [8.94, 0.113, 8.841], [2.979, 1.446, 6.745], [0.375, 4.533, 9.967], [0.489, 8.818, 9.452], [3.054, 4.231, 9.934], [6.759, 1.712, 9.018], [5.594, 3.771, 10.254], [6.735, 9.822, 7.643], [5.616, 4.943, 5.644], [4.898, 8.06, 6.773], [7.818, 4.812, 3.953], [0.529, 9.056, 4.89], [6.413, 0.117, 3.094], [3.788, 6.909, 1.215], [8.912, 5.221, 6.246], [4.844, 5.97, 8.903], [2.515, 5.976, 3.154], [2.543, 3.106, 2.049], [7.426, 7.321, 7.046], [6.736, 1.781, 1.14], [4.222, 1.162, 1.745], [2.724, 4.519, 5.284], [1.459, 8.119, 2.104], [10.0, 7.47, 6.917], [6.703, 9.061, 5.106], [0.176, 5.18, 4.235], [4.409, 3.779, 7.683], [8.993, 5.918, 0.861], [8.219, 1.672, 6.973], [0.317, 1.291, 6.406], [3.203, 9.048, 9.385], [8.518, 0.558, 4.715], [3.859, 8.394, 3.383], [3.288, 1.508, 4.153], [8.779, 5.752, 8.691], [9.412, 2.984, 4.945], [1.797, 8.878, 7.16], [6.574, 7.043, 0.86], [2.041, 5.673, 7.993]], "Si": [[6.171, 4.862, 4.127], [1.739, 5.538, 4.543], [9.2, 4.952, 10.015], [8.777, 6.462, 7.241], [1.699, 4.47, 8.947], [1.811, 9.396, 8.734], [6.425, 8.531, 6.67], [8.163, 7.325, 0.98], [6.89, 2.734, 10.261], [1.566, 1.631, 7.431], [7.622, 0.691, 8.116], [2.871, 7.49, 2.45], [4.533, 4.399, 9.138], [9.28, 1.618, 5.764], [9.178, 4.566, 4.812], [6.88, 0.259, 4.658], [5.725, 0.601, 1.652], [9.532, 9.516, 9.967], [2.869, 1.607, 2.62], [0.821, 8.073, 6.102]], "Sr": [[0.681, 2.002, 0.42], [3.418, 9.837, 5.369]], "Y": [[6.037, 8.134, 2.766], [3.912, 5.976, 6.767], [4.368, 2.814, 5.579], [0.032, 9.477, 2.781], [4.053, 4.663, 1.955], [4.901, 7.921, 9.968]]}}, "structure_relaxed_by_dft": {"cubic_cell_side_angstrom": 10.421, "positions_angstrom": {"O": [[8.226, 3.607, 10.203], [1.489, 0.573, 8.714], [5.917, 1.169, 5.498], [8.496, 8.312, 10.146], [1.856, 6.869, 5.515], [1.57, 0.729, 2.393], [8.419, 8.127, 2.386], [9.835, 10.407, 0.834], [5.598, 6.093, 3.297], [5.371, 3.606, 3.473], [1.277, 3.021, 8.189], [5.703, 9.597, 0.908], [8.92, 0.137, 8.859], [2.978, 1.442, 6.749], [0.317, 4.492, 9.944], [0.458, 8.785, 9.41], [2.969, 4.179, 9.928], [6.718, 1.722, 8.987], [5.513, 3.749, 10.248], [6.759, 9.843, 7.615], [5.651, 4.912, 5.676], [4.932, 8.057, 6.799], [7.835, 4.802, 3.948], [0.515, 9.015, 4.869], [6.404, 0.14, 3.096], [3.832, 6.957, 1.25], [8.907, 5.201, 6.249], [4.74, 5.961, 8.948], [2.512, 5.993, 3.14], [2.591, 3.112, 2.121], [7.448, 7.334, 7.02], [6.707, 1.793, 1.118], [4.207, 1.149, 1.735], [2.761, 4.509, 5.255], [1.465, 8.143, 2.06], [10.019, 7.457, 6.911], [6.698, 9.078, 5.089], [0.19, 5.174, 4.245], [4.339, 3.792, 7.684], [8.995, 5.935, 0.859], [8.236, 1.702, 6.974], [0.331, 1.256, 6.378], [3.177, 8.997, 9.365], [8.539, 0.561, 4.712], [3.829, 8.417, 3.409], [3.38, 1.487, 4.18], [8.768, 5.781, 8.687], [9.432, 2.98, 4.945], [1.805, 8.873, 7.133], [6.577, 7.035, 0.869], [1.985, 5.653, 7.976]], "Si": [[6.184, 4.861, 4.152], [1.76, 5.529, 4.535], [9.166, 4.966, 10.011], [8.794, 6.462, 7.226], [1.64, 4.45, 8.915], [1.793, 9.358, 8.715], [6.45, 8.547, 6.653], [8.158, 7.34, 0.992], [6.828, 2.741, 10.238], [1.566, 1.607, 7.423], [7.629, 0.718, 8.101], [2.864, 7.523, 2.453], [4.44, 4.384, 9.146], [9.296, 1.611, 5.766], [9.191, 4.567, 4.804], [6.897, 0.278, 4.648], [5.71, 0.603, 1.652], [9.537, 9.525, 9.956], [2.907, 1.609, 2.676], [0.84, 8.056, 6.082]], "Sr": [[0.835, 1.965, 0.443], [3.463, 9.847, 5.398]], "Y": [[6.017, 8.134, 2.764], [3.906, 5.959, 6.775], [4.39, 2.824, 5.59], [0.043, 9.48, 2.779], [4.088, 4.68, 1.994], [4.894, 7.927, 9.986]]}}, "run_times": ["a learned potential's quench at 7 K/ps in LAMMPS, 4 melts to a run, 4 runs (399 to 401 atoms): 4,048 to 4,211 s each on 4 vCPUs (AMD EPYC).", "a learned potential's quench of 6 small cells in LAMMPS (82 atoms): 194 s on 4 vCPUs (AMD EPYC).", "r²SCAN relaxation, 6 runs (79 to 82 atoms): 34 to 82 s each on 16 vCPUs (Intel Xeon).", "r²SCAN single point, 6 runs (79 to 82 atoms): 6 to 18 s each on 16 vCPUs (AMD EPYC, Intel Xeon).", "HSE06 single point, 6 runs (79 to 82 atoms): 15 to 42 s each on 16 vCPUs (AMD EPYC, Intel Xeon)."]}